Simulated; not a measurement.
{"material": "amorphous Si₇₁Al₂₁Mg₈ oxide", "family": "silicate, aluminate and oxynitride glasses", "design": {"Al": 21, "Mg": 8, "Sr": 0, "La": 0, "Y": 0, "Sc": 0, "Ta": 0, "Ti": 0, "nitrogen": 0}, "nominal_atomic_percent": {"Si": 25.22, "Al": 7.46, "Mg": 2.84, "O": 64.48}, "method": "One small cell of this glass, which a learned potential quenched from the melt. r²SCAN in the DFT code relaxed the atoms without spin, in a cell whose volume the potential had set, and HSE06 was run on the result. A gap lies between a cell's highest filled and lowest empty levels at Γ, so tail and defect states count. The formation energy is from the elements' crystals and O₂ and N₂ molecules, with no correction. The quench is many orders of magnitude faster than any real melt's, and the glass has no hydrogen or pores, so a deposited film may be denser or lighter. This composition may crystallise or unmix when it is really melted.", "check_against_measurements": "None of these values has been checked against measurements.", "atoms_in_the_cell": {"Al": 6, "Mg": 2, "O": 51, "Si": 20}, "shows_crystalline_order": false, "formation_energy_ev_per_atom": -2.913, "r2scan_gap_ev": 4.326, "hse06_gap_ev": 5.417, "relaxation": {"converged": true, "steps": 7, "energy_change_ev": -0.108, "largest_force_left_ev_per_angstrom": 0.036}, "structure_from_the_learned_potential": {"cubic_cell_side_angstrom": 10.437, "positions_angstrom": {"Al": [[0.513, 5.335, 0.057], [6.634, 7.0, 7.657], [5.243, 8.244, 2.806], [3.654, 4.009, 4.278], [0.789, 7.139, 7.665], [0.029, 4.063, 8.056]], "Mg": [[0.781, 4.104, 2.929], [8.453, 6.229, 5.62]], "O": [[1.307, 6.034, 3.499], [4.991, 9.936, 2.806], [8.73, 10.058, 8.808], [3.241, 7.692, 2.904], [7.499, 7.901, 6.351], [4.009, 0.667, 10.116], [3.167, 8.988, 5.21], [0.5, 3.622, 9.738], [1.843, 6.101, 0.943], [0.648, 0.925, 9.232], [2.473, 10.3, 3.009], [2.427, 6.754, 7.36], [6.343, 3.86, 8.273], [8.164, 10.124, 5.074], [7.671, 2.15, 4.137], [4.015, 0.958, 4.818], [7.957, 6.615, 1.243], [0.494, 8.655, 8.541], [2.28, 2.386, 0.497], [0.945, 3.339, 6.792], [0.852, 8.442, 3.968], [7.615, 4.631, 3.083], [6.541, 8.099, 3.964], [4.501, 2.143, 7.995], [4.119, 1.856, 2.169], [10.103, 4.099, 4.515], [9.222, 6.61, 3.668], [5.717, 9.743, 5.86], [5.476, 7.35, 1.375], [0.22, 5.784, 8.75], [3.854, 10.255, 7.458], [7.36, 4.257, 5.678], [2.006, 3.066, 4.283], [10.303, 1.94, 1.171], [10.11, 9.803, 0.551], [9.922, 5.015, 1.553], [4.714, 3.225, 10.33], [9.147, 0.376, 2.865], [5.075, 6.668, 7.033], [3.82, 4.718, 8.278], [5.347, 3.509, 4.118], [3.385, 4.902, 2.75], [7.208, 9.048, 0.387], [8.881, 3.413, 7.801], [7.978, 0.985, 0.46], [10.171, 1.555, 5.049], [7.915, 5.778, 7.48], [3.53, 5.044, 5.647], [10.428, 6.862, 5.952], [6.59, 7.093, 9.363], [6.207, 0.225, 8.864]], "Si": [[6.783, 7.469, 0.454], [8.803, 0.991, 4.332], [0.834, 2.125, 10.319], [3.94, 0.627, 3.201], [2.559, 6.205, 2.389], [6.998, 8.992, 5.248], [7.466, 10.285, 9.816], [0.602, 2.99, 5.248], [3.838, 2.03, 0.58], [3.693, 5.834, 7.03], [2.385, 8.892, 3.788], [10.279, 9.887, 9.325], [4.822, 3.557, 8.718], [4.167, 10.121, 5.861], [9.341, 0.618, 1.307], [0.267, 6.973, 4.345], [4.652, 0.651, 8.614], [7.589, 4.206, 7.334], [8.633, 5.684, 2.364], [6.931, 3.601, 4.203]]}}, "structure_relaxed_by_dft": {"cubic_cell_side_angstrom": 10.437, "positions_angstrom": {"Al": [[0.52, 5.317, 0.052], [6.644, 7.024, 7.679], [5.288, 8.233, 2.822], [3.662, 4.017, 4.285], [0.813, 7.142, 7.665], [0.031, 4.054, 8.036]], "Mg": [[0.725, 4.059, 2.934], [8.411, 6.267, 5.612]], "O": [[1.316, 5.98, 3.511], [4.986, 9.909, 2.819], [8.701, 9.995, 8.803], [3.228, 7.659, 2.912], [7.508, 7.955, 6.383], [3.985, 0.683, 10.079], [3.212, 8.966, 5.193], [0.471, 3.606, 9.731], [1.853, 6.052, 0.948], [0.602, 0.921, 9.228], [2.446, 10.26, 3.002], [2.45, 6.791, 7.342], [6.342, 3.917, 8.269], [8.172, 10.146, 5.082], [7.703, 2.18, 4.163], [3.976, 0.953, 4.79], [7.985, 6.644, 1.245], [0.496, 8.646, 8.553], [2.263, 2.397, 0.482], [0.974, 3.364, 6.776], [0.866, 8.392, 4.026], [7.602, 4.655, 3.082], [6.564, 8.097, 3.998], [4.545, 2.16, 7.974], [4.09, 1.813, 2.14], [10.077, 4.086, 4.525], [9.229, 6.607, 3.679], [5.72, 9.788, 5.846], [5.487, 7.324, 1.401], [0.239, 5.777, 8.744], [3.845, 10.27, 7.44], [7.349, 4.32, 5.679], [1.986, 3.1, 4.266], [10.313, 1.929, 1.188], [10.079, 9.802, 0.545], [9.915, 5.0, 1.556], [4.703, 3.226, 10.317], [9.124, 0.393, 2.86], [5.103, 6.673, 7.024], [3.81, 4.726, 8.273], [5.363, 3.503, 4.133], [3.443, 4.905, 2.741], [7.191, 9.058, 0.421], [8.881, 3.431, 7.756], [7.983, 0.989, 0.432], [10.2, 1.551, 5.039], [7.946, 5.822, 7.491], [3.537, 5.06, 5.642], [10.423, 6.807, 5.965], [6.581, 7.085, 9.387], [6.187, 0.191, 8.872]], "Si": [[6.783, 7.478, 0.466], [8.82, 1.006, 4.342], [0.814, 2.111, 10.312], [3.912, 0.587, 3.18], [2.563, 6.171, 2.403], [7.006, 9.021, 5.265], [7.454, 10.273, 9.821], [0.598, 3.005, 5.248], [3.828, 2.032, 0.554], [3.717, 5.847, 7.028], [2.387, 8.859, 3.799], [10.25, 9.87, 9.323], [4.831, 3.579, 8.71], [4.166, 10.135, 5.848], [9.323, 0.621, 1.306], [0.281, 6.912, 4.364], [4.653, 0.667, 8.586], [7.596, 4.257, 7.335], [8.63, 5.688, 2.364], [6.946, 3.618, 4.223]]}}, "run_times": ["a learned potential's quench at 7 K/ps in LAMMPS, 4 melts to a run, 4 runs (400 to 402 atoms): 2,792 to 2,838 s each on 4 vCPUs (AMD EPYC).", "a learned potential's quench of 6 small cells in LAMMPS (79 atoms): 163 s on 4 vCPUs (AMD EPYC).", "r²SCAN relaxation, 6 runs (79 to 81 atoms): 22 to 120 s each on 16 vCPUs (Intel Xeon).", "r²SCAN single point, 6 runs (79 to 81 atoms): 6 to 14 s each on 16 vCPUs (Intel Xeon).", "HSE06 single point, 6 runs (79 to 81 atoms): 13 to 42 s each on 16 vCPUs (Intel Xeon)."]}